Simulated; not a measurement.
{"material": "Pm-3m YZn(110) on Pa-3 ZnSe₂(110)", "family": "metals on semiconductors and insulators", "design": {"substrate": "ZnSe2", "film": "YZn", "fit": 1}, "method": "One abrupt interface between two stoichiometric slabs in vacuum, at 0 K, with the film strained to the substrate. Indices are on the axes of each space group's standard setting. Each crystal was relaxed beforehand in r²SCAN+rVV10 in VASP. The learned potential PET-MAD ranked its faces and endings, and with D3 chose the arrangement, and but for magnetic metals and some other magnets set the film's thinning and inner displacements and each slab's far face, which DFT holds as they are. r²SCAN+rVV10 in our DFT code (PAW, 480 eV, dipole correction) relaxed up to 6 Å on each side of the interface, and the same atoms of each slab alone, for up to three pairs of endings. The values are those of the pair with the highest work of separation less the cost of its two cuts, which is the potential's less what the bare slabs gain in DFT. Band edges are those of the unstrained bulk crystals in HSE06, plus any spin–orbit shift from r²SCAN in VASP, lined up by the atoms' potentials in each slab's middle, and followed to the interface along any field there.", "check_against_measurements": {"summary": "The barriers were compared with published measurements on 249 pairs, whatever face was measured and with a pair's two barriers related by its measured gap, and were 0.45 eV off for electrons and 0.53 for holes (root mean square), with the largest misses on wide gaps. Their differences between two substrates under one metal beat predicting none, though for electrons only narrowly without the gaps of over 5 eV, but those between two metals on one substrate didn't: they were 0.44 eV off against 0.38, though 70% of those measured at 0.2 eV or more had the right sign. The works were compared with those of 62 pairs, mostly from liquid drops on ceramics or glass and then raised by 28% (the median by which the solid metals' calculated surface energies exceed their liquids' measured surface tensions), and were 0.76 J/m² too high on average, most of all on nitrides, SiC and diamond, and their differences were worse than predicting none (1.04 against 0.54 J/m²). The dipole is unchecked. Where two metals' barriers were calculated to differ by 0.65 eV or more, the measured difference was typically a third of that, so a ranking of metals is the calculation's, and may not hold in real contacts. The 25 electron barriers that were calculated at 0.6 eV or less, with 1.5 eV or more for holes, were 0.5 eV too low on average. About a fifth of the library was added after this comparison: most of its magnets, ordered alloys and semimetals, every crystal of over 24 atoms, and those with Pr, Nd or a noble gas. Eleven electron barriers with those metals, seven of them Cr's, were then 0.77 eV off, or 0.43 without Cr on BN, which was 2.2 eV too low. Three more were stopped unfinished.", "properties": {"electron barrier": {"bar": "missed, with an error in a change of substrate of 0.63 eV, against a bar of 0.40 and 1.31 for predicting no change", "least_change_taken_as_resolved": "0.65 eV"}, "hole barrier": {"bar": "missed, with an error in a change of substrate of 0.80 eV, against a bar of 0.40 and 1.71 for predicting no change", "least_change_taken_as_resolved": "0.8 eV"}}, "failed": {"a barrier's change between two metals on one substrate": "an error of 0.44 eV, against a bar of 0.40 and 0.38 for predicting no change", "work of separation": "an error in a change of 1.04 J/m², against a bar of 0.45 and 0.54 for predicting no change"}}, "known_limit": "Against measurements of liquid metals on crystals with a gap, this method's works of separation did worse than predicting no change. They are those of ideal, clean faces, and can be many times the measured ones, above all on diamond, SiC and nitrides.", "warnings": ["Nothing tests how far the two crystals would react in time, or whether this interface could be grown. Other faces, endings or oxygen contents can give very different values."], "caution": "Some of these results are doubtful; see the notes after them.", "substrate": {"formula": "ZnSe2", "space_group": "Pa-3", "lattice_lengths_A": [6.28, 6.28, 6.28], "face": "(110)", "cells_in_the_ending": 1, "outer_planes_before_relaxing": "Se, Zn₂Se₂ at 1.0 Å, Se₂ at 2.1 Å (the cut goes through a plane of Se₂, and leaves it partly filled, with Se)", "on_the_relaxed_bare_face": "each element's outermost atom lies at a depth of 0.0 Å for Se and 1.4 Å for Zn", "hse06_gap_eV": 1.65, "r2scan_rvv10_gap_without_spin_orbit_coupling_eV": 1.12, "spin_orbit_coupling_included": true, "bare_ionisation_energy_eV": 5.49, "bare_electron_affinity_eV": 3.83}, "film": {"formula": "YZn", "space_group": "Pm-3m", "lattice_lengths_A": [3.553, 3.553, 3.553], "face": "(110)", "cells_in_the_ending": 1, "outer_planes_before_relaxing": "YZn, YZn at 2.5 Å", "on_the_relaxed_bare_face": "each element's outermost atom lies at a depth of 0.0 Å for Y and 0.0 Å for Zn", "note": "The lattice lengths are the unstrained crystal's, and the bare levels the strained film's.", "bare_work_function_eV": 3.7}, "fit": "3 cells of YZn(110) on 1 of ZnSe₂(110), with [1-11] along [001], in 55.8 Å² and 90 atoms; the film is strained by +2.1% and +2.1% in the plane and −1.4% along its normal", "values": {"electron_barrier_eV": 0.3, "hole_barrier_eV": 1.35, "work_of_separation_J_per_m2": 3.31, "shortest_distance_across_A": 2.39, "interface_dipole_eV": -0.44}, "standard_errors": {}, "definitions": {"electron_barrier_eV": "The substrate's conduction edge less the Fermi level.", "hole_barrier_eV": "The Fermi level less the substrate's valence edge.", "work_of_separation_J_per_m2": "The energy to part the interface into two relaxed slabs, with the film still strained.", "shortest_distance_across_A": "The shortest distance between an atom of the substrate and one of the film.", "interface_dipole_eV": "How far joining raises the film's levels against the substrate's, from where a common vacuum level puts them."}, "search": ["the learned potential PET-MAD, with D3's dispersion, relaxed 32 placings, and has a work of separation of 3.38 J/m² for this one", "ZnSe₂ ends, before relaxing and in one cell of its face, in Se, Zn₂Se₂ at 1.0 Å, Se₂ at 2.1 Å (the cut goes through a plane of Se₂, and leaves it partly filled, with Se)", "YZn ends, before relaxing and in one cell of its face, in YZn, YZn at 2.5 Å"], "other_endings": [], "bonding": "shortest distance across 2.39 Å (Zn–Se, the film's atom first); contacts within 1.17 times their covalent radii and 0.7 Å of both atoms' shortest: Zn–Se 7.2 per nm² at 2.39–2.58 Å, Y–Se 19.7 per nm² at 2.77–3.15 Å, Y–Zn 1.8 per nm² at 3.16 Å", "structure": {"cell_A": [[6.28, 0.0, 0.0], [0.0, 8.881, 0.0], [0.0, 0.0, 48.0]], "symbols": "Se Zn Zn Se Se Se Se Zn Zn Se Se Se Se Zn Zn Se Se Se Se Zn Zn Se Se Se Se Zn Zn Se Se Se Se Zn Zn Se Se Se Se Zn Zn Se Se Se Se Zn Zn Se Se Se Se Zn Zn Se Se Se Se Zn Zn Se Se Se Y Zn Y Zn Y Zn Y Zn Y Zn Y Zn Y Zn Y Zn Y Zn Y Zn Y Zn Y Zn Y Zn Y Zn Y Zn", "substrate_atoms": 60, "positions_from_the_learned_potential_A": [[5.27, 6.66, 7.25], [3.24, 2.3, 8.74], [3.23, 6.68, 8.59], [5.52, 1.34, 8.17], [0.81, 3.15, 8.24], [0.6, 6.74, 9.02], [3.87, 4.52, 9.63], [6.22, 0.06, 10.32], [0.17, 4.4, 10.4], [2.38, 0.93, 10.58], [3.82, 7.94, 10.63], [2.46, 4.44, 11.55], [5.61, 2.23, 11.76], [3.14, 6.66, 12.74], [3.14, 2.22, 12.74], [5.6, 5.69, 12.74], [0.68, 7.63, 12.74], [0.68, 2.22, 13.71], [3.82, 0.0, 14.0], [0.0, 4.44, 14.96], [0.0, 0.0, 14.96], [2.46, 5.41, 14.96], [3.82, 3.47, 14.96], [2.46, 0.0, 15.93], [5.6, 6.66, 16.22], [3.14, 2.22, 17.18], [3.14, 6.66, 17.18], [5.6, 1.25, 17.18], [0.68, 3.19, 17.18], [0.68, 6.66, 18.15], [3.82, 4.44, 18.44], [0.0, 0.0, 19.4], [0.0, 4.44, 19.4], [2.46, 0.97, 19.4], [3.82, 7.91, 19.4], [2.46, 4.44, 20.37], [5.6, 2.22, 20.66], [3.14, 6.66, 21.62], [3.14, 2.22, 21.62], [5.6, 5.69, 21.62], [0.68, 7.63, 21.62], [0.68, 2.22, 22.59], [3.82, 0.0, 22.88], [6.26, 4.48, 23.78], [6.25, 0.07, 23.64], [2.4, 5.37, 23.87], [3.87, 3.5, 23.89], [2.54, 0.0, 24.88], [5.52, 6.41, 25.55], [3.41, 2.27, 26.07], [3.14, 6.67, 25.87], [5.73, 1.08, 25.88], [0.94, 2.94, 25.86], [1.78, 6.09, 27.91], [4.35, 3.42, 28.19], [0.21, 8.02, 27.32], [6.17, 4.68, 27.22], [1.36, 0.86, 28.83], [4.57, 7.88, 28.91], [1.59, 3.59, 30.44], [1.38, 8.02, 40.75], [4.53, 8.01, 40.73], [3.48, 0.61, 38.31], [2.43, 6.53, 38.35], [1.38, 8.01, 35.86], [4.52, 8.01, 35.86], [3.56, 0.66, 33.59], [2.3, 6.69, 33.04], [0.76, 7.55, 30.41], [4.07, 8.2, 31.29], [3.48, 5.05, 40.75], [0.34, 5.05, 40.73], [5.57, 6.53, 38.31], [4.52, 3.57, 38.35], [3.47, 5.05, 35.86], [0.33, 5.05, 35.86], [5.44, 6.55, 33.49], [4.76, 3.56, 33.23], [3.64, 5.43, 30.07], [6.09, 4.91, 31.41], [5.57, 2.09, 40.75], [2.43, 2.09, 40.73], [1.38, 3.57, 38.31], [0.34, 0.61, 38.35], [5.57, 2.09, 35.86], [2.43, 2.09, 35.86], [1.59, 3.54, 33.28], [0.41, 0.55, 33.08], [5.48, 1.94, 30.38], [2.27, 1.22, 31.17]], "relaxed_positions_A": [[5.27, 6.66, 7.25], [3.24, 2.3, 8.74], [3.23, 6.68, 8.59], [5.52, 1.34, 8.17], [0.81, 3.15, 8.24], [0.6, 6.74, 9.02], [3.87, 4.52, 9.63], [6.22, 0.06, 10.32], [0.17, 4.4, 10.4], [2.38, 0.93, 10.58], [3.82, 7.94, 10.63], [2.46, 4.44, 11.55], [5.61, 2.23, 11.76], [3.14, 6.66, 12.74], [3.14, 2.22, 12.74], [5.6, 5.69, 12.74], [0.68, 7.63, 12.74], [0.68, 2.22, 13.71], [3.82, 0.0, 14.0], [0.0, 4.44, 14.96], [0.0, 0.0, 14.96], [2.46, 5.41, 14.96], [3.82, 3.47, 14.96], [2.46, 0.0, 15.93], [5.6, 6.66, 16.22], [3.14, 2.22, 17.18], [3.14, 6.66, 17.18], [5.6, 1.25, 17.18], [0.68, 3.19, 17.18], [0.68, 6.66, 18.15], [3.82, 4.44, 18.44], [0.0, 0.0, 19.4], [0.0, 4.44, 19.4], [2.46, 0.97, 19.4], [3.82, 7.91, 19.4], [2.46, 4.44, 20.37], [5.6, 2.22, 20.66], [3.14, 6.66, 21.62], [3.14, 2.22, 21.62], [5.6, 5.69, 21.62], [0.68, 7.63, 21.62], [0.68, 2.22, 22.59], [3.82, 0.0, 22.88], [6.22, 4.51, 23.85], [6.24, 0.06, 23.69], [2.41, 5.38, 23.85], [3.85, 3.48, 23.9], [2.5, -0.01, 24.9], [5.52, 6.45, 25.51], [3.36, 2.26, 26.14], [3.14, 6.67, 25.9], [5.69, 1.08, 25.9], [0.89, 2.96, 25.85], [1.79, 6.07, 27.91], [4.34, 3.44, 28.2], [0.27, 8.03, 27.36], [6.15, 4.71, 27.25], [1.42, 0.87, 28.77], [4.58, 7.84, 28.87], [1.53, 3.62, 30.37], [1.4, 8.07, 40.73], [4.54, 8.07, 40.71], [3.49, 0.66, 38.3], [2.44, 6.58, 38.33], [1.39, 8.06, 35.84], [4.53, 8.06, 35.84], [3.58, 0.69, 33.55], [2.28, 6.71, 32.98], [0.75, 7.62, 30.45], [4.05, 8.22, 31.23], [3.49, 5.11, 40.73], [0.35, 5.11, 40.71], [5.58, 6.58, 38.3], [4.54, 3.62, 38.33], [3.49, 5.1, 35.84], [0.35, 5.1, 35.84], [5.43, 6.6, 33.48], [4.78, 3.61, 33.19], [3.61, 5.42, 30.12], [6.12, 4.96, 31.4], [5.58, 2.15, 40.73], [2.45, 2.15, 40.71], [1.4, 3.62, 38.3], [0.35, 0.66, 38.33], [5.58, 2.14, 35.84], [2.44, 2.14, 35.84], [1.64, 3.6, 33.25], [0.47, 0.58, 33.05], [5.52, 1.97, 30.39], [2.34, 1.29, 31.1]], "largest_force_eV_per_A": 0.016}, "notes_on_the_results": {"warnings": ["The slab of ZnSe₂ carries a field, by which its levels are put 0.14 eV lower at the interface than in its middle. The values are less sure for that.", "ZnSe₂'s bare levels, and so the dipole, are those of its partly filled plane, and may be far from a real surface's. So may the line-up, where the crystals hardly bond.", "The joined cell has rearranged, moving an atom of Se in ZnSe₂ by 1.7 Å, and another search could end elsewhere.", "The crystals have begun to react or mix, and the values include that. These atoms have lost at least half of their shortest bonds to their own crystal, and are bonded to the other: 1 Se of ZnSe₂ (from Se to Y), 2 Se of ZnSe₂ (from Se to Zn) and 1 Se of ZnSe₂ (from Zn to Zn)."]}, "run_times": ["structure search with the learned potential PET-MAD and D3 (90 atoms): 212 s on 16 vCPUs (AMD EPYC).", "r²SCAN+rVV10 potentials and edges of a bulk crystal in our DFT code (12 atoms): 4 s on 16 vCPUs (AMD EPYC).", "HSE06 band edges of a bulk crystal in our DFT code (12 atoms): 35 s on 16 vCPUs (Intel Xeon).", "r²SCAN+rVV10 relaxation of a slab in our DFT code, 3 runs (30 to 90 atoms): 26 to 685 s each on 16 vCPUs (AMD EPYC).", "r²SCAN+rVV10 single point of a slab in our DFT code, 3 runs (30 to 90 atoms): 16 to 286 s each on 16 vCPUs (AMD EPYC)."]}